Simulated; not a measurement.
{"formula": "La5Y3O12", "space_group": "I2_12_12_1", "property": "Raman spectrum", "method": {"name": "harmonic modes at Γ, from force constants, Born charges and Raman tensors by perturbation theory in r²SCAN, with Placzek's formula for a powder's areas at 532 nm and 300 K, off resonance", "program": "The DFT code, with our own scripts for the modes, their symmetries and their areas", "known_error": "In our tests on 40 insulators, half of 110 measured Raman lines were met within 1.4%, and nine in ten within 7%; the line of largest area was the one that is measured strongest in 8 of 10 crystals (whose spectra we took from memory), and no efficiency was set against a measured one."}, "notes": ["Strongest means of largest area. Widths aren't calculated, and a narrow line may stand taller.", "Only a few kinds of bond are examined in naming a mode's motion, so it may also stretch others.", "Stability away from Γ wasn't calculated.", "The remaining notes are on the crystal's structure and ground state.", "The gap in r²SCAN is typically 20 to 30% too narrow, by our tests."], "caution": "Some of these results are doubtful; see the notes after them.", "values": {"lines_allowed_by_symmetry": 117, "strongest_line_cm-1": 321, "strongest_line_percent_of_area": 18, "strongest_line_efficiency_1e-9_per_cm_per_sr": 82, "total_efficiency_1e-9_per_cm_per_sr": 440, "lines": [{"frequency_cm-1": 87, "symmetry": "B1", "area_percent_of_strongest": 3, "kinetic_energy_and_motion": "La 83%"}, {"frequency_cm-1": 87, "symmetry": "B2", "area_percent_of_strongest": 4, "kinetic_energy_and_motion": "La 92%"}, {"frequency_cm-1": 89, "symmetry": "B3", "area_percent_of_strongest": 3, "kinetic_energy_and_motion": "La 91%"}, {"frequency_cm-1": 92, "symmetry": "B2", "area_percent_of_strongest": "<1", "kinetic_energy_and_motion": "La 69%, Y 23%"}, {"frequency_cm-1": 94, "symmetry": "B3", "area_percent_of_strongest": "<1", "kinetic_energy_and_motion": "La 70%, Y 21%"}, {"frequency_cm-1": 98, "symmetry": "B2", "area_percent_of_strongest": 1, "kinetic_energy_and_motion": "La 86%"}, {"frequency_cm-1": 99, "symmetry": "A", "area_percent_of_strongest": "<1", "kinetic_energy_and_motion": "La 64%, Y 31%"}, {"frequency_cm-1": 99, "symmetry": "B1", "area_percent_of_strongest": "<1", "kinetic_energy_and_motion": "La 84%"}, {"frequency_cm-1": 101, "symmetry": "A", "area_percent_of_strongest": "<1", "kinetic_energy_and_motion": "La 60%, Y 33%"}, {"frequency_cm-1": 102, "symmetry": "B3", "area_percent_of_strongest": "<1", "kinetic_energy_and_motion": "La 81%"}, {"frequency_cm-1": 107, "symmetry": "A", "area_percent_of_strongest": 2, "kinetic_energy_and_motion": "La 53%, Y 41%"}, {"frequency_cm-1": 114, "symmetry": "B1", "area_percent_of_strongest": "<1", "kinetic_energy_and_motion": "Y 51%, La 39%"}, {"frequency_cm-1": 121, "symmetry": "B1", "area_percent_of_strongest": "<1", "kinetic_energy_and_motion": "La 92%"}, {"frequency_cm-1": 123, "symmetry": "A", "area_percent_of_strongest": 24, "kinetic_energy_and_motion": "La 83%"}, {"frequency_cm-1": 125, "symmetry": "B3", "area_percent_of_strongest": "<1", "kinetic_energy_and_motion": "La 93%"}, {"frequency_cm-1": 128, "symmetry": "B1", "area_percent_of_strongest": "<1", "kinetic_energy_and_motion": "La 95%"}, {"frequency_cm-1": 130, "symmetry": "B2", "area_percent_of_strongest": "<1", "kinetic_energy_and_motion": "La 78%, Y 17%"}, {"frequency_cm-1": 132, "symmetry": "B2", "area_percent_of_strongest": "<1", "kinetic_energy_and_motion": "La 91%"}, {"frequency_cm-1": 132, "symmetry": "B1", "area_percent_of_strongest": "<1", "kinetic_energy_and_motion": "La 67%, Y 28%"}, {"frequency_cm-1": 138, "symmetry": "B3", "area_percent_of_strongest": "<1", "kinetic_energy_and_motion": "La 65%, Y 31%"}, {"frequency_cm-1": 139, "symmetry": "B2", "area_percent_of_strongest": "<1", "kinetic_energy_and_motion": "La 67%, Y 29%"}, {"frequency_cm-1": 143, "symmetry": "B3", "area_percent_of_strongest": "<1", "kinetic_energy_and_motion": "Y 73%, La 24%"}, {"frequency_cm-1": 143, "symmetry": "A", "area_percent_of_strongest": 2, "kinetic_energy_and_motion": "La 93%"}, {"frequency_cm-1": 144, "symmetry": "B2", "area_percent_of_strongest": "<1", "kinetic_energy_and_motion": "Y 51%, La 47%"}, {"frequency_cm-1": 154, "symmetry": "B1", "area_percent_of_strongest": "<1", "kinetic_energy_and_motion": "Y 71%, La 22%"}, {"frequency_cm-1": 156, "symmetry": "B3", "area_percent_of_strongest": "<1", "kinetic_energy_and_motion": "Y 67%, La 27%"}, {"frequency_cm-1": 157, "symmetry": "A", "area_percent_of_strongest": 3, "kinetic_energy_and_motion": "Y 48%, La 44%"}, {"frequency_cm-1": 166, "symmetry": "B1", "area_percent_of_strongest": "<1", "kinetic_energy_and_motion": "Y 60%, La 37%"}, {"frequency_cm-1": 169, "symmetry": "B2", "area_percent_of_strongest": "<1", "kinetic_energy_and_motion": "Y 61%, La 32%"}, {"frequency_cm-1": 174, "symmetry": "B3", "area_percent_of_strongest": "<1", "kinetic_energy_and_motion": "Y 53%, La 39%"}, {"frequency_cm-1": 181, "symmetry": "B3", "area_percent_of_strongest": "<1", "kinetic_energy_and_motion": "La 87%"}, {"frequency_cm-1": 183, "symmetry": "B1", "area_percent_of_strongest": "<1", "kinetic_energy_and_motion": "La 62%, Y 29%"}, {"frequency_cm-1": 184, "symmetry": "B2", "area_percent_of_strongest": "<1", "kinetic_energy_and_motion": "La 65%, Y 25%"}, {"frequency_cm-1": 185, "symmetry": "A", "area_percent_of_strongest": "<1", "kinetic_energy_and_motion": "Y 54%, La 36%"}, {"frequency_cm-1": 191, "symmetry": "B2", "area_percent_of_strongest": "<1", "kinetic_energy_and_motion": "La 89%"}, {"frequency_cm-1": 196, "symmetry": "B2", "area_percent_of_strongest": "<1", "kinetic_energy_and_motion": "Y 60%, La 26%"}, {"frequency_cm-1": 201, "symmetry": "A", "area_percent_of_strongest": "<1", "kinetic_energy_and_motion": "Y 71%, La 18%"}, {"frequency_cm-1": 201, "symmetry": "B1", "area_percent_of_strongest": "<1", "kinetic_energy_and_motion": "La 51%, Y 40%"}, {"frequency_cm-1": 203, "symmetry": "B3", "area_percent_of_strongest": "<1", "kinetic_energy_and_motion": "La 49%, Y 40%"}, {"frequency_cm-1": 207, "symmetry": "B3", "area_percent_of_strongest": 2, "kinetic_energy_and_motion": "Y 57%, La 29%"}, {"frequency_cm-1": 207, "symmetry": "B1", "area_percent_of_strongest": "<1", "kinetic_energy_and_motion": "Y 66%, O 20%"}, {"frequency_cm-1": 209, "symmetry": "A", "area_percent_of_strongest": "<1", "kinetic_energy_and_motion": "Y 72%, La 17%"}, {"frequency_cm-1": 235, "symmetry": "B2", "area_percent_of_strongest": "<1", "kinetic_energy_and_motion": "O 81%; stretches Y–O and La–O"}, {"frequency_cm-1": 235, "symmetry": "B1", "area_percent_of_strongest": "<1", "kinetic_energy_and_motion": "O 85%; stretches Y–O and La–O"}, {"frequency_cm-1": 237, "symmetry": "B3", "area_percent_of_strongest": 1, "kinetic_energy_and_motion": "O 69%, Y 19%; stretches Y–O and La–O"}, {"frequency_cm-1": 245, "symmetry": "B1", "area_percent_of_strongest": "<1", "kinetic_energy_and_motion": "La 45%, Y 33%, O 22%"}, {"frequency_cm-1": 246, "symmetry": "B2", "area_percent_of_strongest": "<1", "kinetic_energy_and_motion": "Y 42%, La 41%, O 17%"}, {"frequency_cm-1": 248, "symmetry": "B3", "area_percent_of_strongest": "<1", "kinetic_energy_and_motion": "Y 47%, La 29%, O 24%; stretches Y–O"}, {"frequency_cm-1": 261, "symmetry": "A", "area_percent_of_strongest": "<1", "kinetic_energy_and_motion": "O 93%; stretches Y–O"}, {"frequency_cm-1": 266, "symmetry": "B1", "area_percent_of_strongest": 2, "kinetic_energy_and_motion": "O 91%; stretches La–O"}, {"frequency_cm-1": 266, "symmetry": "B2", "area_percent_of_strongest": 6, "kinetic_energy_and_motion": "O 97%; stretches La–O"}, {"frequency_cm-1": 268, "symmetry": "B3", "area_percent_of_strongest": "<1", "kinetic_energy_and_motion": "O 89%; stretches La–O and Y–O"}, {"frequency_cm-1": 268, "symmetry": "B2", "area_percent_of_strongest": 1, "kinetic_energy_and_motion": "O 82%; stretches La–O"}, {"frequency_cm-1": 270, "symmetry": "B3", "area_percent_of_strongest": 1, "kinetic_energy_and_motion": "O 90%; stretches La–O"}, {"frequency_cm-1": 271, "symmetry": "B1", "area_percent_of_strongest": "<1", "kinetic_energy_and_motion": "O 76%, Y 20%; stretches Y–O and La–O"}, {"frequency_cm-1": 276, "symmetry": "A", "area_percent_of_strongest": 9, "kinetic_energy_and_motion": "O 97%"}, {"frequency_cm-1": 277, "symmetry": "B3", "area_percent_of_strongest": 1, "kinetic_energy_and_motion": "O 88%; stretches La–O and Y–O"}, {"frequency_cm-1": 278, "symmetry": "B2", "area_percent_of_strongest": 1, "kinetic_energy_and_motion": "O 91%; stretches La–O"}, {"frequency_cm-1": 280, "symmetry": "B1", "area_percent_of_strongest": "<1", "kinetic_energy_and_motion": "O 90%"}, {"frequency_cm-1": 280, "symmetry": "A", "area_percent_of_strongest": 2, "kinetic_energy_and_motion": "O 97%; stretches La–O"}, {"frequency_cm-1": 283, "symmetry": "B1", "area_percent_of_strongest": 11, "kinetic_energy_and_motion": "O 97%; stretches La–O"}, {"frequency_cm-1": 286, "symmetry": "B2", "area_percent_of_strongest": 3, "kinetic_energy_and_motion": "O 92%; stretches La–O and Y–O"}, {"frequency_cm-1": 287, "symmetry": "B3", "area_percent_of_strongest": 8, "kinetic_energy_and_motion": "O 95%; stretches La–O"}, {"frequency_cm-1": 288, "symmetry": "B2", "area_percent_of_strongest": 3, "kinetic_energy_and_motion": "O 95%; stretches La–O"}, {"frequency_cm-1": 292, "symmetry": "A", "area_percent_of_strongest": "<1", "kinetic_energy_and_motion": "O 95%; stretches La–O"}, {"frequency_cm-1": 292, "symmetry": "B3", "area_percent_of_strongest": 1, "kinetic_energy_and_motion": "O 95%; stretches Y–O and La–O"}, {"frequency_cm-1": 293, "symmetry": "B1", "area_percent_of_strongest": 2, "kinetic_energy_and_motion": "O 95%; stretches Y–O and La–O"}, {"frequency_cm-1": 297, "symmetry": "A", "area_percent_of_strongest": 2, "kinetic_energy_and_motion": "O 96%; stretches La–O"}, {"frequency_cm-1": 300, "symmetry": "B3", "area_percent_of_strongest": 4, "kinetic_energy_and_motion": "O 92%; stretches Y–O and La–O"}, {"frequency_cm-1": 301, "symmetry": "B2", "area_percent_of_strongest": 3, "kinetic_energy_and_motion": "O 93%; stretches Y–O and La–O"}, {"frequency_cm-1": 302, "symmetry": "B1", "area_percent_of_strongest": 6, "kinetic_energy_and_motion": "O 87%; stretches La–O and Y–O"}, {"frequency_cm-1": 304, "symmetry": "B3", "area_percent_of_strongest": 10, "kinetic_energy_and_motion": "O 95%; stretches La–O"}, {"frequency_cm-1": 304, "symmetry": "B2", "area_percent_of_strongest": 6, "kinetic_energy_and_motion": "O 96%; stretches La–O"}, {"frequency_cm-1": 306, "symmetry": "B1", "area_percent_of_strongest": 1, "kinetic_energy_and_motion": "O 96%; stretches La–O"}, {"frequency_cm-1": 308, "symmetry": "A", "area_percent_of_strongest": "<1", "kinetic_energy_and_motion": "O 95%; stretches La–O"}, {"frequency_cm-1": 312, "symmetry": "B1", "area_percent_of_strongest": 75, "kinetic_energy_and_motion": "O 94%; stretches La–O and Y–O"}, {"frequency_cm-1": 313, "symmetry": "A", "area_percent_of_strongest": 8, "kinetic_energy_and_motion": "O 94%; stretches La–O and Y–O"}, {"frequency_cm-1": 321, "symmetry": "B2", "area_percent_of_strongest": 100, "kinetic_energy_and_motion": "O 95%; stretches La–O"}, {"frequency_cm-1": 322, "symmetry": "B3", "area_percent_of_strongest": 21, "kinetic_energy_and_motion": "O 96%; stretches La–O"}, {"frequency_cm-1": 323, "symmetry": "B2", "area_percent_of_strongest": 3, "kinetic_energy_and_motion": "O 97%; stretches La–O"}, {"frequency_cm-1": 324, "symmetry": "A", "area_percent_of_strongest": 7, "kinetic_energy_and_motion": "O 95%; stretches La–O and Y–O"}, {"frequency_cm-1": 331, "symmetry": "B3", "area_percent_of_strongest": 79, "kinetic_energy_and_motion": "O 93%; stretches La–O"}, {"frequency_cm-1": 334, "symmetry": "B1", "area_percent_of_strongest": 25, "kinetic_energy_and_motion": "O 95%; stretches La–O and Y–O"}, {"frequency_cm-1": 336, "symmetry": "A", "area_percent_of_strongest": "<1", "kinetic_energy_and_motion": "O 93%"}, {"frequency_cm-1": 350, "symmetry": "B3", "area_percent_of_strongest": "<1", "kinetic_energy_and_motion": "O 97%; stretches La–O"}, {"frequency_cm-1": 351, "symmetry": "A", "area_percent_of_strongest": 2, "kinetic_energy_and_motion": "O 98%; stretches La–O"}, {"frequency_cm-1": 352, "symmetry": "B1", "area_percent_of_strongest": 4, "kinetic_energy_and_motion": "O 97%; stretches La–O"}, {"frequency_cm-1": 354, "symmetry": "B2", "area_percent_of_strongest": 14, "kinetic_energy_and_motion": "O 98%; stretches La–O"}, {"frequency_cm-1": 358, "symmetry": "A", "area_percent_of_strongest": "<1", "kinetic_energy_and_motion": "O 91%; stretches Y–O and La–O"}, {"frequency_cm-1": 368, "symmetry": "A", "area_percent_of_strongest": "<1", "kinetic_energy_and_motion": "O 98%; stretches La–O and Y–O"}, {"frequency_cm-1": 371, "symmetry": "B3", "area_percent_of_strongest": 5, "kinetic_energy_and_motion": "O 99%; stretches La–O and Y–O"}, {"frequency_cm-1": 373, "symmetry": "B1", "area_percent_of_strongest": 8, "kinetic_energy_and_motion": "O 98%; stretches La–O and Y–O"}, {"frequency_cm-1": 374, "symmetry": "B2", "area_percent_of_strongest": 8, "kinetic_energy_and_motion": "O 96%; stretches La–O and Y–O"}, {"frequency_cm-1": 378, "symmetry": "B1", "area_percent_of_strongest": "<1", "kinetic_energy_and_motion": "O 98%; stretches La–O and Y–O"}, {"frequency_cm-1": 379, "symmetry": "B3", "area_percent_of_strongest": "<1", "kinetic_energy_and_motion": "O 98%; stretches La–O"}, {"frequency_cm-1": 395, "symmetry": "B3", "area_percent_of_strongest": 2, "kinetic_energy_and_motion": "O 99%; stretches Y–O and La–O"}, {"frequency_cm-1": 395, "symmetry": "B2", "area_percent_of_strongest": "<1", "kinetic_energy_and_motion": "O 97%; stretches La–O"}, {"frequency_cm-1": 396, "symmetry": "B1", "area_percent_of_strongest": "<1", "kinetic_energy_and_motion": "O 99%; stretches La–O"}, {"frequency_cm-1": 397, "symmetry": "B2", "area_percent_of_strongest": "<1", "kinetic_energy_and_motion": "O 98%; stretches La–O"}, {"frequency_cm-1": 410, "symmetry": "B2", "area_percent_of_strongest": 2, "kinetic_energy_and_motion": "O 99%; stretches La–O and Y–O"}, {"frequency_cm-1": 410, "symmetry": "B3", "area_percent_of_strongest": "<1", "kinetic_energy_and_motion": "O 98%; stretches La–O and Y–O"}, {"frequency_cm-1": 418, "symmetry": "B1", "area_percent_of_strongest": "<1", "kinetic_energy_and_motion": "O 99%; stretches La–O"}, {"frequency_cm-1": 477, "symmetry": "B3", "area_percent_of_strongest": "<1", "kinetic_energy_and_motion": "O 95%; stretches La–O and Y–O"}, {"frequency_cm-1": 480, "symmetry": "A", "area_percent_of_strongest": "<1", "kinetic_energy_and_motion": "O 95%; stretches La–O"}, {"frequency_cm-1": 484, "symmetry": "B2", "area_percent_of_strongest": 1, "kinetic_energy_and_motion": "O 96%"}, {"frequency_cm-1": 488, "symmetry": "B1", "area_percent_of_strongest": "<1", "kinetic_energy_and_motion": "O 95%"}, {"frequency_cm-1": 513, "symmetry": "B2", "area_percent_of_strongest": "<1", "kinetic_energy_and_motion": "O 95%; stretches La–O and Y–O"}, {"frequency_cm-1": 514, "symmetry": "B1", "area_percent_of_strongest": "<1", "kinetic_energy_and_motion": "O 94%; stretches La–O"}, {"frequency_cm-1": 514, "symmetry": "B3", "area_percent_of_strongest": "<1", "kinetic_energy_and_motion": "O 95%; stretches La–O"}, {"frequency_cm-1": 515, "symmetry": "A", "area_percent_of_strongest": 2, "kinetic_energy_and_motion": "O 100%; stretches Y–O and La–O"}, {"frequency_cm-1": 520, "symmetry": "A", "area_percent_of_strongest": "<1", "kinetic_energy_and_motion": "O 99%; stretches La–O"}, {"frequency_cm-1": 528, "symmetry": "A", "area_percent_of_strongest": 3, "kinetic_energy_and_motion": "O 99%; stretches La–O"}, {"frequency_cm-1": 537, "symmetry": "A", "area_percent_of_strongest": "<1", "kinetic_energy_and_motion": "O 96%; stretches La–O"}, {"frequency_cm-1": 540, "symmetry": "B2", "area_percent_of_strongest": 6, "kinetic_energy_and_motion": "O 96%; stretches Y–O and La–O"}, {"frequency_cm-1": 541, "symmetry": "B1", "area_percent_of_strongest": 9, "kinetic_energy_and_motion": "O 97%; stretches La–O and Y–O"}, {"frequency_cm-1": 542, "symmetry": "A", "area_percent_of_strongest": "<1", "kinetic_energy_and_motion": "O 97%; stretches La–O"}, {"frequency_cm-1": 546, "symmetry": "B3", "area_percent_of_strongest": 7, "kinetic_energy_and_motion": "O 97%; stretches La–O and Y–O"}], "optical_modes_by_where_symmetry_allows_them": {"Raman": "27A", "Raman and infrared": "30B1 + 30B2 + 30B3"}, "mean_electronic_permittivity": 3.93}, "structure": {"cell": {"a": 11.066, "b": 11.075, "c": 11.144}, "sites": [["La", "4a", 0.2182, 0, 0.25], ["La", "4a", 0.7222, 0, 0.25], ["La", "4b", 0.25, 0.7813, 0], ["La", "4c", 0, 0.25, 0.2144], ["La", "4c", 0, 0.25, 0.7217], ["Y", "4b", 0.25, 0.2848, 0], ["Y", "8d", 0.0003, 0.0039, 0.9976], ["O", "8d", 0.0932, 0.1317, 0.3735], ["O", "8d", 0.1038, 0.3591, 0.8761], ["O", "8d", 0.126, 0.0945, 0.6355], ["O", "8d", 0.1281, 0.4026, 0.1291], ["O", "8d", 0.1346, 0.3746, 0.5964], ["O", "8d", 0.14, 0.1333, 0.0901]], "relaxed_in": "r²SCAN", "starting_structure": "a guess, made by putting other elements into another crystal's structure, and relaxing or resizing it with learned potentials"}, "ground_state": {"method": "r²SCAN", "program": "dft", "energy_above_hull_meV_per_atom": 28, "magnetic_order": "none"}, "notes_on_the_results": {"notes": ["The line at 331 cm⁻¹ is 79% as strong as the strongest, so the calculation's error could make them change places.", "A spectrum might not resolve the strongest and the line at 321.6 cm⁻¹. As one line, they would have an efficiency of 98.8 × 10⁻⁹ per cm and steradian, but only vibrations that symmetry makes equal count as one line here.", "In the vibration at 321 cm⁻¹, with the largest move of an atom taken as 0.1 Å, the first-order changes of length include −0.05 to +0.05 Å for Y–O (2.28 to 2.36 Å long, and changing most at 2.32) and −0.11 to +0.11 Å for La–O (2.39 to 2.47 Å long, and changing most at 2.42).", "For the three strongest lines, the sites with at least 15% of the kinetic energy are: O3 (27%), O5 (22%) and O4 (21%) in the B2 line at 321 cm⁻¹; O4 (29%) and O5 (20%) in the B3 line at 331 cm⁻¹; O6 (31%) and O1 (18%) in the B1 line at 312 cm⁻¹. An element's sites are numbered in the structure's order.", "Polar modes are given at their transverse frequencies, with only the Raman area that is scattered within about 15 cm⁻¹ of those. Their longitudinal and oblique waves scatter at other frequencies, up to 568 cm⁻¹, and are left out of the lines, the total and the shares."]}, "run_times": {"this_property": ["r²SCAN DFPT Γ-point phonons, permittivity and Born charges with their ground state (40 atoms, 16 k-points, further k-points of its own for the field's response): 2.8 min on 16 vCPUs (AMD EPYC).", "r²SCAN DFPT Raman tensors and χ⁽²⁾ with their ground state (40 atoms, 2×2×2 k-mesh, further k-points of its own for the field's response): 3.2 min on 16 vCPUs (Intel Xeon).", "Together these used 97 vCPU-minutes."]}}